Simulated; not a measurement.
{"material": "P4/ncc Sr₃SiO₅(101) on F-43m InSb(110)", "family": "junctions of semiconductors and insulators", "design": {"substrate": "InSb", "film": "Sr3SiO5", "fit": 1}, "method": "One abrupt interface between two stoichiometric slabs in vacuum, at 0 K, with the film strained to the substrate. Indices are on the axes of each space group's standard setting. Each crystal was relaxed beforehand in r²SCAN+rVV10 in VASP. The learned potential PET-MAD ranked its faces and endings, and with D3 chose the arrangement, and but for magnetic metals and some other magnets set the film's thinning and inner displacements and each slab's far face, which DFT holds as they are. r²SCAN+rVV10 in our DFT code (PAW, 480 eV, dipole correction) relaxed up to 6 Å on each side of the interface, and the same atoms of each slab alone, for up to three pairs of endings. The values are those of the pair with the highest work of separation less the cost of its two cuts, which is the potential's less what the bare slabs gain in DFT. Band edges are those of the unstrained bulk crystals in HSE06, plus any spin–orbit shift from r²SCAN in VASP, lined up by the atoms' potentials in each slab's middle, and followed to the interface along any field there.", "check_against_measurements": {"summary": "The valence offsets were compared with published measurements on 103 pairs, whatever face was measured, and the conduction offsets on 40, many of them derived from measured gaps. They were 0.91 and 0.93 eV off (root mean square). Half of the valence offsets were within 0.38 eV, but 19 missed by over 1 eV, and the worst by 3.9 eV. Sorted afterwards, those with a face that is said to be made neutral by a partly filled plane, or with a warning of a field, did no better than predicting no change, and those with a gap of over 6 eV were about 1.2 eV off. The work and the dipole are unchecked. About a fifth of the library was added after this comparison: most of its magnets, ordered alloys and semimetals, every crystal of over 24 atoms, and those with Pr, Nd or a noble gas.", "properties": {"valence offset": {"bar": "missed, with a mean error in a change of 0.92 eV, against a bar of 0.35 and 1.76 for predicting no change", "least_change_taken_as_resolved": "0.95 eV"}, "conduction offset": {"bar": "missed, with a mean error in a change of 0.70 eV, against a bar of 0.35 and 1.42 for predicting no change", "least_change_taken_as_resolved": "0.95 eV"}}}, "known_limit": "Our DFT code often warns that a k-mesh, which is shifted off Γ, lacks the crystal's symmetry. For 107 bulk crystals with that warning, the HSE06 gaps were within 0.1 eV of VASP's. Its effect on the slabs is untested.", "warnings": ["Only those faces of Sr₃SiO₅ that have small cells were tried, so it may have one of lower energy.", "Nothing tests how far the two crystals would react in time, or whether this interface could be grown. Other faces, endings or oxygen contents can give very different values."], "caution": "Some of these results are doubtful; see the notes after them.", "substrate": {"formula": "InSb", "space_group": "F-43m", "lattice_lengths_A": [6.528, 6.528, 6.528], "face": "(110)", "cells_in_the_ending": 1, "outer_planes_before_relaxing": "InSb, InSb at 2.3 Å", "on_the_relaxed_bare_face": "each element's outermost atom lies at a depth of 0.0 Å for Sb and 0.8 Å for In", "hse06_gap_eV": 0.09, "r2scan_rvv10_gap_without_spin_orbit_coupling_eV": 0.09, "spin_orbit_coupling_included": true, "bare_ionisation_energy_eV": 4.6, "bare_electron_affinity_eV": 4.51}, "film": {"formula": "Sr3SiO5", "space_group": "P4/ncc", "lattice_lengths_A": [6.902, 6.902, 10.787], "face": "(101)", "cells_in_the_ending": 1, "outer_planes_before_relaxing": "O₃, Sr₂O at 1.1 Å, Sr₂Si₂O₂ at 1.4 Å, Sr₂O at 1.8 Å (the cut goes through a plane of O₄, and leaves it partly filled, with O₃)", "on_the_relaxed_bare_face": "each element's outermost atom lies at a depth of 0.0 Å for O, 0.5 Å for Sr and 0.9 Å for Si", "note": "The lattice lengths are the unstrained crystal's, and the bare levels the strained film's.", "hse06_gap_eV": 5.61, "r2scan_rvv10_gap_without_spin_orbit_coupling_eV": 4.64, "spin_orbit_coupling_included": true, "bare_ionisation_energy_eV": 5.75, "bare_electron_affinity_eV": 0.14}, "fit": "2 cells of Sr₃SiO₅(101) on 6 of InSb(110), with [10-1] along [001], in 180.8 Å² and 372 atoms; the film is strained by +1.9% and +0.3% in the plane and −0.3% along its normal", "values": {"valence_offset_eV": -2.71, "conduction_offset_eV": 2.81, "work_of_separation_J_per_m2": 0.71, "shortest_distance_across_A": 2.12, "interface_dipole_eV": -1.56, "alignment": "straddling (type I), with the lower conduction edge in InSb and the higher valence edge in InSb"}, "standard_errors": {}, "definitions": {"valence_offset_eV": "The film's valence edge less the substrate's.", "conduction_offset_eV": "The film's conduction edge less the substrate's.", "work_of_separation_J_per_m2": "The energy to part the interface into two relaxed slabs, with the film still strained.", "shortest_distance_across_A": "The shortest distance between an atom of the substrate and one of the film.", "interface_dipole_eV": "How far joining raises the film's levels against the substrate's, from where a common vacuum level puts them."}, "search": ["the learned potential PET-MAD, with D3's dispersion, relaxed 32 placings of 2 pairs of endings, and has a work of separation of 0.79 J/m² for this one", "InSb ends, before relaxing and in one cell of its face, in InSb, InSb at 2.3 Å", "Sr₃SiO₅ ends, before relaxing and in one cell of its face, in O₃, Sr₂O at 1.1 Å, Sr₂Si₂O₂ at 1.4 Å, Sr₂O at 1.8 Å (the cut goes through a plane of O₄, and leaves it partly filled, with O₃)"], "other_endings": ["in the same DFT with Sr₃SiO₅ ending in O₂, O at 0.5 Å, Sr₂O at 1.2 Å, Sr₂Si₂O₂ at 1.6 Å (the cut goes through a plane of O₄, and leaves it partly filled, with O₂), which ranks 0.03 J/m² behind: valence offset −2.91 eV, conduction offset +2.61 eV, dipole −1.68 eV and work of separation 0.77 J/m², with a bare ionisation energy of 5.83 eV for Sr₃SiO₅ and O–Sb nearest across (its joined cell's furthest atom, of O, moved 0.81 Å)"], "bonding": "shortest distance across 2.12 Å (O–In, the film's atom first); contacts within 1.17 times their covalent radii and 0.7 Å of both atoms' shortest: O–In 2.8 per nm² at 2.12–2.40 Å, Sr–Sb 6.1 per nm² at 3.29–3.72 Å", "structure": {"cell_A": [[0.0, 13.055, 0.0], [-13.847, 0.0, 0.0], [0.0, 0.0, 56.0]], "symbols": "In Sb In Sb In Sb In Sb In Sb In Sb In Sb In Sb In Sb In Sb In Sb In Sb In Sb In Sb In Sb In Sb In Sb In Sb In Sb In Sb In Sb In Sb In Sb In Sb In Sb In Sb In Sb In Sb In Sb In Sb In Sb In Sb In Sb In Sb In Sb In Sb In Sb In Sb In Sb In Sb In Sb In Sb In Sb In Sb In Sb In Sb In Sb In Sb In Sb In Sb In Sb In Sb In Sb In Sb In Sb In Sb In Sb In Sb In Sb In Sb O O O Sr Sr O O Sr Si Si Sr O O Sr Sr O O O O O O Sr Sr O O Sr Si Si Sr O O Sr Sr O O O O O O Sr Sr O O Sr Si Si Sr O O Sr Sr O O O O O O Sr Sr O O Sr Si Si Sr O O Sr Sr O O O O O O Sr Sr O O Sr Si Si Sr O O Sr Sr O O O O O O Sr Sr O O Sr Si Si Sr O O Sr Sr O O O O O O Sr Sr O O Sr Si Si Sr O O Sr Sr O O O O O O Sr Sr O O Sr Si Si Sr O O Sr Sr O O O O O O Sr Sr O O Sr Si Si Sr O O Sr Sr O O O O O O Sr Sr O O Sr Si Si Sr O O Sr Sr O O O O O O Sr Sr O O Sr Si Si Sr O O Sr Sr O O O O O O Sr Sr O O Sr Si Si Sr O O Sr Sr O O O O O O Sr Sr O O Sr Si Si Sr O O Sr Sr O O O O O O Sr Sr O O Sr Si Si Sr O O Sr Sr O O O", "substrate_atoms": 120, "positions_from_the_learned_potential_A": [[-6.93, 3.73, 7.7], [-9.23, 5.1, 6.88], [-9.22, 13.0, 9.39], [-6.92, 1.58, 9.48], [-6.92, 3.26, 11.75], [-9.23, 4.9, 11.75], [-9.23, 0.0, 14.06], [-6.92, 1.63, 14.06], [-6.92, 3.26, 16.37], [-9.23, 4.9, 16.37], [-9.23, 0.0, 18.68], [-6.92, 1.63, 18.68], [-6.92, 3.26, 20.99], [-9.23, 4.9, 20.99], [-9.23, 0.0, 23.29], [-6.92, 1.63, 23.29], [-6.86, 3.04, 25.69], [-9.14, 4.73, 25.5], [-9.36, 0.08, 27.8], [-6.77, 1.36, 27.97], [-6.93, 10.26, 7.7], [-9.23, 11.63, 6.88], [-9.22, 6.47, 9.39], [-6.92, 8.11, 9.48], [-6.92, 9.79, 11.75], [-9.23, 11.42, 11.75], [-9.23, 6.53, 14.06], [-6.92, 8.16, 14.06], [-6.92, 9.79, 16.37], [-9.23, 11.42, 16.37], [-9.23, 6.53, 18.68], [-6.92, 8.16, 18.68], [-6.92, 9.79, 20.99], [-9.23, 11.42, 20.99], [-9.23, 6.53, 23.29], [-6.92, 8.16, 23.29], [-7.01, 9.79, 25.66], [-9.3, 11.43, 25.58], [-9.17, 6.12, 27.88], [-7.26, 8.37, 28.09], [-2.31, 3.73, 7.7], [-4.62, 5.1, 6.88], [-4.61, 13.0, 9.39], [-2.3, 1.58, 9.48], [-2.31, 3.26, 11.75], [-4.62, 4.9, 11.75], [-4.62, 0.0, 14.06], [-2.31, 1.63, 14.06], [-2.31, 3.26, 16.37], [-4.62, 4.9, 16.37], [-4.62, 0.0, 18.68], [-2.31, 1.63, 18.68], [-2.31, 3.26, 20.99], [-4.62, 4.9, 20.99], [-4.62, 0.0, 23.29], [-2.31, 1.63, 23.29], [-2.39, 3.6, 25.34], [-4.79, 4.98, 25.62], [-4.18, 0.14, 27.79], [-2.29, 2.29, 27.82], [-2.31, 10.26, 7.7], [-4.62, 11.63, 6.88], [-4.61, 6.47, 9.39], [-2.3, 8.11, 9.48], [-2.31, 9.79, 11.75], [-4.62, 11.42, 11.75], [-4.62, 6.53, 14.06], [-2.31, 8.16, 14.06], [-2.31, 9.79, 16.37], [-4.62, 11.42, 16.37], [-4.62, 6.53, 18.68], [-2.31, 8.16, 18.68], [-2.31, 9.79, 20.99], [-4.62, 11.42, 20.99], [-4.62, 6.53, 23.29], [-2.31, 8.16, 23.29], [-2.3, 9.68, 25.66], [-4.56, 11.35, 25.66], [-4.93, 6.82, 27.77], [-2.26, 8.07, 28.0], [-11.54, 3.73, 7.7], [-13.85, 5.1, 6.88], [-13.84, 13.0, 9.39], [-11.53, 1.58, 9.48], [-11.54, 3.26, 11.75], [0.0, 4.9, 11.75], [0.0, 0.0, 14.06], [-11.54, 1.63, 14.06], [-11.54, 3.26, 16.37], [0.0, 4.9, 16.37], [0.0, 0.0, 18.68], [-11.54, 1.63, 18.68], [-11.54, 3.26, 20.99], [0.0, 4.9, 20.99], [0.0, 0.0, 23.29], [-11.54, 1.63, 23.29], [-11.52, 3.26, 25.55], [-13.78, 4.91, 25.56], [-0.07, 0.54, 27.34], [-11.54, 1.87, 28.02], [-11.54, 10.26, 7.7], [-13.85, 11.63, 6.88], [-13.84, 6.47, 9.39], [-11.53, 8.11, 9.48], [-11.54, 9.79, 11.75], [0.0, 11.42, 11.75], [0.0, 6.53, 14.06], [-11.54, 8.16, 14.06], [-11.54, 9.79, 16.37], [0.0, 11.42, 16.37], [0.0, 6.53, 18.68], [-11.54, 8.16, 18.68], [-11.54, 9.79, 20.99], [0.0, 11.42, 20.99], [0.0, 6.53, 23.29], [-11.54, 8.16, 23.29], [-11.51, 9.7, 25.61], [-0.01, 11.38, 25.63], [-13.68, 6.67, 27.72], [-11.39, 8.19, 27.93], [-3.59, 0.63, 49.08], [-12.49, 3.61, 49.12], [-0.03, 8.23, 48.98], [-13.7, 10.83, 48.43], [-3.47, 4.35, 48.66], [-4.64, 6.7, 48.41], [-1.03, 13.02, 48.44], [-2.34, 7.96, 47.98], [-12.52, 8.0, 48.1], [-2.27, 1.08, 48.23], [-12.76, 1.52, 48.35], [-4.67, 9.38, 48.13], [-1.71, 2.61, 48.24], [-13.73, 5.12, 48.0], [-3.47, 11.54, 47.69], [-2.75, 0.75, 46.68], [-2.03, 5.83, 47.04], [-13.05, 7.7, 46.56], [-1.44, 10.1, 46.79], [-12.48, 11.85, 46.63], [-4.24, 3.68, 46.35], [-0.76, 12.84, 45.66], [-4.23, 6.21, 45.66], [-13.15, 1.89, 45.73], [-3.09, 8.51, 45.43], [-1.96, 3.18, 45.51], [-2.06, 9.78, 45.29], [-12.37, 3.28, 45.33], [-12.4, 9.71, 45.22], [-13.42, 4.54, 45.38], [-2.83, 11.16, 44.88], [-0.73, 6.72, 44.92], [-4.22, 0.3, 44.89], [-0.97, 9.31, 44.16], [-2.06, 1.22, 44.01], [-4.81, 3.01, 43.83], [-2.77, 5.41, 43.85], [-12.44, 7.21, 43.67], [-13.54, 12.17, 43.52], [-13.75, 1.67, 42.77], [-3.36, 8.2, 42.76], [-4.84, 10.25, 42.77], [-0.98, 3.93, 42.46], [-2.06, 11.77, 42.42], [-12.46, 11.69, 42.39], [-2.07, 5.16, 42.39], [-12.44, 5.09, 42.37], [-4.45, 12.92, 42.33], [-1.38, 6.6, 42.01], [-13.75, 8.65, 42.02], [-3.36, 2.13, 42.02], [-3.15, 4.69, 41.27], [-2.06, 9.64, 41.11], [-13.15, 11.44, 40.93], [-1.36, 0.78, 40.95], [-12.45, 2.58, 40.78], [-4.43, 7.53, 40.62], [-0.76, 3.57, 39.86], [-4.22, 10.09, 39.87], [-13.13, 5.62, 39.87], [-3.14, 12.36, 39.56], [-2.07, 7.13, 39.52], [-2.05, 0.53, 39.49], [-12.44, 7.06, 39.49], [-12.46, 0.46, 39.47], [-13.52, 8.29, 39.43], [-2.74, 1.97, 39.11], [-0.76, 10.56, 39.12], [-4.22, 4.02, 39.12], [-0.97, 0.05, 38.37], [-2.06, 5.01, 38.21], [-4.81, 6.81, 38.04], [-2.77, 9.21, 38.06], [-12.44, 11.01, 37.88], [-13.54, 2.9, 37.72], [-13.75, 5.46, 36.97], [-3.36, 11.99, 36.97], [-4.84, 0.99, 36.98], [-0.98, 7.73, 36.66], [-2.06, 2.5, 36.62], [-12.46, 2.43, 36.6], [-2.07, 8.95, 36.6], [-12.44, 8.88, 36.57], [-4.45, 3.66, 36.53], [-1.38, 10.39, 36.22], [-13.75, 12.44, 36.23], [-3.36, 5.92, 36.22], [-3.15, 8.48, 35.47], [-2.06, 0.38, 35.32], [-13.15, 2.18, 35.14], [-1.36, 4.58, 35.16], [-12.49, 6.42, 35.01], [-4.38, 11.27, 34.73], [-0.82, 7.41, 34.11], [-4.24, 0.84, 34.13], [-13.24, 9.49, 34.05], [-3.16, 3.11, 33.8], [-2.01, 10.96, 33.7], [-2.09, 4.35, 33.71], [-12.47, 10.86, 33.59], [-12.49, 4.27, 33.75], [-13.47, 12.17, 33.52], [-2.75, 5.82, 33.42], [-0.78, 1.34, 33.31], [-4.21, 7.82, 33.36], [-1.1, 3.91, 32.47], [-2.08, 8.84, 32.36], [-4.96, 10.67, 32.12], [-2.8, 0.05, 32.33], [-12.37, 1.83, 32.02], [-13.68, 6.76, 32.04], [-0.03, 9.14, 31.09], [-3.45, 2.64, 31.26], [-4.66, 4.85, 31.52], [-1.33, 11.3, 30.94], [-2.11, 5.99, 30.88], [-12.59, 6.17, 30.96], [-2.15, 12.72, 30.86], [-12.54, 12.8, 30.94], [-4.29, 7.46, 30.88], [-1.09, 0.88, 30.6], [-13.74, 3.17, 30.34], [-3.35, 9.82, 30.51], [-3.48, 12.52, 29.87], [-2.16, 3.52, 29.4], [-13.57, 5.76, 29.69], [-10.51, 0.63, 49.08], [-5.57, 3.61, 49.12], [-6.96, 8.23, 48.98], [-6.78, 10.83, 48.43], [-10.4, 4.35, 48.66], [-11.56, 6.7, 48.41], [-7.96, 13.02, 48.44], [-9.26, 7.96, 47.98], [-5.6, 8.0, 48.1], [-9.19, 1.08, 48.23], [-5.84, 1.52, 48.35], [-11.6, 9.38, 48.13], [-8.64, 2.61, 48.24], [-6.8, 5.12, 48.0], [-10.4, 11.54, 47.69], [-9.67, 0.75, 46.68], [-8.95, 5.83, 47.04], [-6.12, 7.7, 46.56], [-8.37, 10.1, 46.79], [-5.55, 11.85, 46.63], [-11.16, 3.68, 46.35], [-7.68, 12.84, 45.66], [-11.16, 6.21, 45.66], [-6.23, 1.89, 45.73], [-10.01, 8.51, 45.43], [-8.89, 3.18, 45.51], [-8.98, 9.78, 45.29], [-5.44, 3.28, 45.33], [-5.48, 9.71, 45.22], [-6.5, 4.54, 45.38], [-9.75, 11.16, 44.88], [-7.66, 6.72, 44.92], [-11.15, 0.3, 44.89], [-7.89, 9.31, 44.16], [-8.99, 1.22, 44.01], [-11.74, 3.01, 43.83], [-9.69, 5.41, 43.85], [-5.52, 7.21, 43.67], [-6.62, 12.17, 43.52], [-6.83, 1.67, 42.77], [-10.29, 8.2, 42.76], [-11.77, 10.25, 42.77], [-7.91, 3.93, 42.46], [-8.98, 11.77, 42.42], [-5.53, 11.69, 42.39], [-8.99, 5.16, 42.39], [-5.51, 5.09, 42.37], [-11.37, 12.92, 42.33], [-8.31, 6.6, 42.01], [-6.82, 8.65, 42.02], [-10.29, 2.13, 42.02], [-10.08, 4.69, 41.27], [-8.98, 9.64, 41.11], [-6.23, 11.44, 40.93], [-8.28, 0.78, 40.95], [-5.53, 2.58, 40.78], [-11.35, 7.53, 40.62], [-7.68, 3.57, 39.86], [-11.14, 10.09, 39.87], [-6.2, 5.62, 39.87], [-10.06, 12.36, 39.56], [-8.99, 7.13, 39.52], [-8.98, 0.53, 39.49], [-5.51, 7.06, 39.49], [-5.53, 0.46, 39.47], [-6.6, 8.29, 39.43], [-9.66, 1.97, 39.11], [-7.68, 10.56, 39.12], [-11.14, 4.02, 39.12], [-7.89, 0.05, 38.37], [-8.99, 5.01, 38.21], [-11.74, 6.81, 38.04], [-9.69, 9.21, 38.06], [-5.52, 11.01, 37.88], [-6.62, 2.9, 37.72], [-6.83, 5.46, 36.97], [-10.29, 11.99, 36.97], [-11.77, 0.99, 36.98], [-7.91, 7.73, 36.66], [-8.98, 2.5, 36.62], [-5.53, 2.43, 36.6], [-8.99, 8.95, 36.6], [-5.51, 8.88, 36.57], [-11.37, 3.66, 36.53], [-8.31, 10.39, 36.22], [-6.82, 12.44, 36.23], [-10.29, 5.92, 36.22], [-10.08, 8.48, 35.47], [-8.98, 0.38, 35.32], [-6.23, 2.18, 35.14], [-8.28, 4.58, 35.16], [-5.56, 6.42, 34.98], [-11.33, 11.26, 34.68], [-7.68, 7.35, 34.11], [-11.16, 0.86, 34.08], [-6.3, 9.49, 33.99], [-10.05, 3.09, 33.74], [-8.95, 10.93, 33.76], [-9.03, 4.37, 33.73], [-5.53, 10.91, 33.64], [-5.56, 4.26, 33.73], [-6.54, 12.2, 33.63], [-9.79, 5.8, 33.5], [-7.76, 1.42, 33.35], [-11.27, 7.85, 33.39], [-7.99, 4.06, 32.5], [-9.0, 8.73, 32.31], [-11.96, 10.5, 32.05], [-9.99, 12.73, 32.36], [-5.57, 1.88, 32.08], [-6.6, 6.74, 31.82], [-6.86, 9.24, 31.3], [-10.29, 2.95, 31.01], [-11.89, 4.78, 31.42], [-8.04, 11.44, 31.12], [-9.13, 6.4, 31.16], [-5.34, 6.21, 30.89], [-9.09, 12.7, 31.0], [-5.86, 12.86, 30.98], [-11.48, 7.36, 30.91], [-8.36, 1.1, 30.91], [-6.91, 3.61, 30.29], [-10.18, 9.83, 30.48], [-10.11, 12.32, 29.76], [-9.0, 4.74, 29.52], [-5.77, 5.69, 29.41]], "relaxed_positions_A": [[-6.93, 3.73, 7.7], [-9.23, 5.1, 6.88], [-9.22, 13.0, 9.39], [-6.92, 1.58, 9.48], [-6.92, 3.26, 11.75], [-9.23, 4.9, 11.75], [-9.23, 0.0, 14.06], [-6.92, 1.63, 14.06], [-6.92, 3.26, 16.37], [-9.23, 4.9, 16.37], [-9.23, 0.0, 18.68], [-6.92, 1.63, 18.68], [-6.92, 3.26, 20.99], [-9.23, 4.9, 20.99], [-9.23, 0.0, 23.29], [-6.92, 1.63, 23.29], [-6.81, 3.08, 25.7], [-9.13, 4.74, 25.53], [-9.35, 0.24, 27.86], [-6.71, 1.43, 28.0], [-6.93, 10.26, 7.7], [-9.23, 11.63, 6.88], [-9.22, 6.47, 9.39], [-6.92, 8.11, 9.48], [-6.92, 9.79, 11.75], [-9.23, 11.42, 11.75], [-9.23, 6.53, 14.06], [-6.92, 8.16, 14.06], [-6.92, 9.79, 16.37], [-9.23, 11.42, 16.37], [-9.23, 6.53, 18.68], [-6.92, 8.16, 18.68], [-6.92, 9.79, 20.99], [-9.23, 11.42, 20.99], [-9.23, 6.53, 23.29], [-6.92, 8.16, 23.29], [-7.04, 9.78, 25.66], [-9.26, 11.51, 25.64], [-9.16, 6.14, 27.92], [-7.26, 8.39, 28.1], [-2.31, 3.73, 7.7], [-4.62, 5.1, 6.88], [-4.61, 13.0, 9.39], [-2.3, 1.58, 9.48], [-2.31, 3.26, 11.75], [-4.62, 4.9, 11.75], [-4.62, 0.0, 14.06], [-2.31, 1.63, 14.06], [-2.31, 3.26, 16.37], [-4.62, 4.9, 16.37], [-4.62, 0.0, 18.68], [-2.31, 1.63, 18.68], [-2.31, 3.26, 20.99], [-4.62, 4.9, 20.99], [-4.62, 0.0, 23.29], [-2.31, 1.63, 23.29], [-2.36, 3.4, 25.49], [-4.7, 4.98, 25.66], [-4.14, 0.13, 27.69], [-2.22, 2.1, 27.93], [-2.31, 10.26, 7.7], [-4.62, 11.63, 6.88], [-4.61, 6.47, 9.39], [-2.3, 8.11, 9.48], [-2.31, 9.79, 11.75], [-4.62, 11.42, 11.75], [-4.62, 6.53, 14.06], [-2.31, 8.16, 14.06], [-2.31, 9.79, 16.37], [-4.62, 11.42, 16.37], [-4.62, 6.53, 18.68], [-2.31, 8.16, 18.68], [-2.31, 9.79, 20.99], [-4.62, 11.42, 20.99], [-4.62, 6.53, 23.29], [-2.31, 8.16, 23.29], [-2.31, 9.7, 25.64], [-4.61, 11.31, 25.62], [-4.9, 6.84, 27.82], [-2.3, 8.18, 28.01], [-11.54, 3.73, 7.7], [-13.85, 5.1, 6.88], [-13.84, 13.0, 9.39], [-11.53, 1.58, 9.48], [-11.54, 3.26, 11.75], [0.0, 4.9, 11.75], [0.0, 0.0, 14.06], [-11.54, 1.63, 14.06], [-11.54, 3.26, 16.37], [0.0, 4.9, 16.37], [0.0, 0.0, 18.68], [-11.54, 1.63, 18.68], [-11.54, 3.26, 20.99], [0.0, 4.9, 20.99], [0.0, 0.0, 23.29], [-11.54, 1.63, 23.29], [-11.56, 3.31, 25.56], [-13.84, 4.94, 25.61], [-0.1, 0.48, 27.19], [-11.64, 1.89, 28.01], [-11.54, 10.26, 7.7], [-13.85, 11.63, 6.88], [-13.84, 6.47, 9.39], [-11.53, 8.11, 9.48], [-11.54, 9.79, 11.75], [0.0, 11.42, 11.75], [0.0, 6.53, 14.06], [-11.54, 8.16, 14.06], [-11.54, 9.79, 16.37], [0.0, 11.42, 16.37], [0.0, 6.53, 18.68], [-11.54, 8.16, 18.68], [-11.54, 9.79, 20.99], [0.0, 11.42, 20.99], [0.0, 6.53, 23.29], [-11.54, 8.16, 23.29], [-11.41, 9.72, 25.6], [0.05, 11.29, 25.56], [-13.7, 6.79, 27.75], [-11.33, 8.23, 27.93], [-3.59, 0.76, 49.17], [-12.49, 3.73, 49.21], [-0.03, 8.36, 49.07], [-13.7, 10.95, 48.53], [-3.47, 4.47, 48.75], [-4.64, 6.83, 48.5], [-1.03, 13.14, 48.53], [-2.34, 8.08, 48.07], [-12.52, 8.12, 48.19], [-2.27, 1.2, 48.32], [-12.76, 1.64, 48.44], [-4.67, 9.5, 48.22], [-1.72, 2.73, 48.33], [-13.73, 5.24, 48.09], [-3.47, 11.66, 47.78], [-2.75, 0.87, 46.77], [-2.03, 5.95, 47.14], [-13.05, 7.82, 46.65], [-1.44, 10.23, 46.88], [-12.48, 11.97, 46.73], [-4.24, 3.8, 46.44], [-0.76, 12.96, 45.75], [-4.24, 6.33, 45.75], [-13.16, 2.01, 45.83], [-3.09, 8.63, 45.52], [-1.96, 3.3, 45.6], [-2.06, 9.91, 45.38], [-12.37, 3.4, 45.43], [-12.4, 9.83, 45.31], [-13.42, 4.66, 45.47], [-2.83, 11.29, 44.97], [-0.73, 6.84, 45.01], [-4.22, 0.42, 44.98], [-0.97, 9.44, 44.26], [-2.07, 1.34, 44.1], [-4.81, 3.14, 43.92], [-2.77, 5.54, 43.94], [-12.44, 7.34, 43.76], [-13.54, 12.29, 43.61], [-13.75, 1.79, 42.86], [-3.36, 8.32, 42.85], [-4.85, 10.37, 42.86], [-0.98, 4.06, 42.55], [-2.06, 11.89, 42.51], [-12.46, 11.81, 42.48], [-2.07, 5.28, 42.49], [-12.44, 5.21, 42.46], [-4.45, 13.04, 42.42], [-1.38, 6.73, 42.11], [-13.75, 8.77, 42.12], [-3.36, 2.25, 42.11], [-3.15, 4.81, 41.36], [-2.06, 9.76, 41.2], [-13.15, 11.56, 41.03], [-1.36, 0.91, 41.04], [-12.45, 2.71, 40.87], [-4.43, 7.66, 40.71], [-0.76, 3.69, 39.96], [-4.22, 10.21, 39.96], [-13.13, 5.74, 39.96], [-3.14, 12.48, 39.65], [-2.07, 7.26, 39.61], [-2.05, 0.65, 39.59], [-12.44, 7.18, 39.58], [-12.46, 0.58, 39.56], [-13.52, 8.41, 39.52], [-2.74, 2.1, 39.2], [-0.76, 10.68, 39.21], [-4.22, 4.15, 39.22], [-0.97, 0.17, 38.46], [-2.07, 5.13, 38.3], [-4.81, 6.93, 38.13], [-2.77, 9.33, 38.15], [-12.44, 11.13, 37.97], [-13.54, 3.03, 37.82], [-13.75, 5.58, 37.07], [-3.36, 12.11, 37.06], [-4.85, 1.11, 37.07], [-0.98, 7.85, 36.75], [-2.06, 2.63, 36.71], [-12.46, 2.55, 36.69], [-2.07, 9.08, 36.69], [-12.44, 9.0, 36.66], [-4.45, 3.78, 36.62], [-1.38, 10.52, 36.31], [-13.75, 12.57, 36.32], [-3.36, 6.05, 36.31], [-3.15, 8.6, 35.56], [-2.06, 0.5, 35.41], [-13.15, 2.3, 35.23], [-1.36, 4.7, 35.25], [-12.49, 6.58, 35.15], [-4.4, 11.4, 34.84], [-0.81, 7.5, 34.21], [-4.23, 0.98, 34.17], [-13.24, 9.63, 34.14], [-3.1, 3.22, 33.81], [-2.02, 11.09, 33.8], [-2.02, 4.46, 33.78], [-12.47, 11.0, 33.68], [-12.46, 4.4, 33.78], [-13.48, 12.3, 33.62], [-2.71, 5.92, 33.47], [-0.81, 1.5, 33.37], [-4.2, 7.91, 33.43], [-0.87, 4.01, 32.72], [-2.08, 8.96, 32.43], [-4.96, 10.76, 32.22], [-2.84, 0.04, 32.43], [-12.34, 1.95, 32.09], [-13.51, 6.94, 32.2], [-0.02, 9.3, 31.22], [-3.46, 2.9, 31.2], [-4.85, 5.03, 31.68], [-1.28, 11.45, 30.97], [-2.09, 6.32, 30.97], [-12.5, 6.39, 31.03], [-2.17, 12.84, 30.94], [-12.64, 12.96, 30.99], [-4.43, 7.65, 30.95], [-1.16, 1.05, 30.78], [-13.87, 3.46, 30.37], [-3.35, 9.96, 30.57], [-3.48, 12.59, 29.93], [-2.14, 4.3, 30.03], [-13.5, 6.07, 29.77], [-10.51, 0.76, 49.17], [-5.57, 3.73, 49.21], [-6.96, 8.36, 49.07], [-6.78, 10.95, 48.53], [-10.4, 4.47, 48.75], [-11.56, 6.83, 48.5], [-7.96, 13.14, 48.53], [-9.26, 8.08, 48.07], [-5.6, 8.12, 48.19], [-9.2, 1.2, 48.32], [-5.84, 1.64, 48.44], [-11.6, 9.5, 48.22], [-8.64, 2.73, 48.33], [-6.8, 5.24, 48.09], [-10.4, 11.66, 47.78], [-9.67, 0.87, 46.77], [-8.95, 5.95, 47.14], [-6.13, 7.82, 46.65], [-8.37, 10.23, 46.88], [-5.55, 11.97, 46.73], [-11.16, 3.8, 46.44], [-7.68, 12.96, 45.75], [-11.16, 6.33, 45.75], [-6.23, 2.01, 45.83], [-10.01, 8.63, 45.52], [-8.89, 3.3, 45.6], [-8.98, 9.91, 45.38], [-5.44, 3.4, 45.43], [-5.48, 9.83, 45.31], [-6.5, 4.66, 45.47], [-9.75, 11.29, 44.97], [-7.66, 6.84, 45.01], [-11.15, 0.42, 44.98], [-7.89, 9.44, 44.26], [-8.99, 1.34, 44.1], [-11.74, 3.14, 43.92], [-9.69, 5.54, 43.94], [-5.52, 7.34, 43.76], [-6.62, 12.29, 43.61], [-6.83, 1.79, 42.86], [-10.29, 8.32, 42.85], [-11.77, 10.37, 42.86], [-7.91, 4.06, 42.55], [-8.98, 11.89, 42.51], [-5.53, 11.81, 42.48], [-8.99, 5.28, 42.49], [-5.51, 5.21, 42.46], [-11.37, 13.04, 42.42], [-8.31, 6.73, 42.11], [-6.82, 8.77, 42.12], [-10.29, 2.25, 42.11], [-10.08, 4.81, 41.36], [-8.98, 9.76, 41.2], [-6.23, 11.56, 41.03], [-8.28, 0.91, 41.04], [-5.53, 2.71, 40.87], [-11.35, 7.66, 40.71], [-7.68, 3.69, 39.96], [-11.14, 10.21, 39.96], [-6.2, 5.74, 39.96], [-10.06, 12.48, 39.65], [-8.99, 7.26, 39.61], [-8.98, 0.65, 39.59], [-5.51, 7.18, 39.58], [-5.53, 0.58, 39.56], [-6.6, 8.41, 39.52], [-9.66, 2.1, 39.2], [-7.68, 10.68, 39.21], [-11.14, 4.15, 39.22], [-7.89, 0.17, 38.46], [-8.99, 5.13, 38.3], [-11.74, 6.93, 38.13], [-9.69, 9.33, 38.15], [-5.52, 11.13, 37.97], [-6.62, 3.03, 37.82], [-6.83, 5.58, 37.07], [-10.29, 12.11, 37.06], [-11.77, 1.11, 37.07], [-7.91, 7.85, 36.75], [-8.98, 2.63, 36.71], [-5.53, 2.55, 36.69], [-8.99, 9.08, 36.69], [-5.51, 9.0, 36.66], [-11.37, 3.78, 36.62], [-8.31, 10.52, 36.31], [-6.82, 12.57, 36.32], [-10.29, 6.05, 36.31], [-10.08, 8.6, 35.56], [-8.98, 0.5, 35.41], [-6.23, 2.3, 35.23], [-8.28, 4.7, 35.25], [-5.56, 6.54, 35.07], [-11.33, 11.39, 34.78], [-7.68, 7.46, 34.17], [-11.17, 0.98, 34.14], [-6.29, 9.59, 34.1], [-10.04, 3.19, 33.84], [-8.94, 11.05, 33.84], [-9.04, 4.48, 33.82], [-5.54, 11.01, 33.74], [-5.55, 4.33, 33.83], [-6.56, 12.29, 33.72], [-9.81, 5.92, 33.61], [-7.78, 1.53, 33.42], [-11.28, 7.98, 33.49], [-8.01, 4.18, 32.59], [-9.01, 8.88, 32.4], [-11.94, 10.67, 32.15], [-9.89, 12.88, 32.45], [-5.6, 2.0, 32.19], [-6.74, 6.91, 31.84], [-6.87, 9.36, 31.35], [-10.34, 3.04, 31.04], [-11.77, 5.0, 31.44], [-8.0, 11.58, 31.12], [-9.18, 6.46, 31.25], [-5.45, 6.36, 30.96], [-9.06, 12.84, 31.05], [-5.8, 12.98, 31.06], [-11.41, 7.61, 30.96], [-8.34, 1.24, 30.94], [-6.92, 3.69, 30.4], [-10.2, 9.95, 30.55], [-10.12, 12.48, 29.83], [-9.01, 4.82, 29.57], [-5.82, 5.81, 29.47]], "largest_force_eV_per_A": 0.061}, "notes_on_the_results": {"warnings": ["r²SCAN inverts InSb's bands, at least with spin–orbit coupling, so its shifts are those of its p and s levels at Γ, which were told apart once beforehand. Its edges are less sure for that.", "Sr₃SiO₅'s bare levels, and so the dipole, are those of its partly filled plane, and may be far from a real surface's. So may the line-up, where the crystals hardly bond.", "Alone, the slab of Sr₃SiO₅ has rearranged, moving an atom of O by 1.4 Å. Its bare levels are that slab's, and the work is measured against it."]}, "run_times": ["structure search with the learned potential PET-MAD and D3 (372 atoms): 1,838 s on 16 vCPUs (AMD EPYC).", "r²SCAN+rVV10 potentials and edges of a bulk crystal in our DFT code, 2 runs (2 to 36 atoms): 5 to 10 s each on 16 vCPUs (AMD EPYC).", "HSE06 band edges of a bulk crystal in our DFT code (2 atoms): 6 s on 16 vCPUs (AMD EPYC).", "HSE06 band edges of a bulk crystal in our DFT code (36 atoms): 8 s on 60 vCPUs (AMD EPYC).", "r²SCAN+rVV10 relaxation of a slab in our DFT code, 3 runs (372 atoms): 2,735 to 4,145 s each on 60 vCPUs (AMD EPYC, Intel Xeon).", "r²SCAN+rVV10 single point of a slab in our DFT code, 2 runs (372 atoms): 507 to 749 s each on 60 vCPUs (Intel Xeon).", "r²SCAN+rVV10 relaxation of a slab in our DFT code, 3 runs (120 to 252 atoms): 248 to 416 s each on 16 vCPUs (AMD EPYC).", "r²SCAN+rVV10 single point of a slab in our DFT code, 3 runs (120 to 252 atoms): 154 to 497 s each on 16 vCPUs (AMD EPYC, Intel Xeon)."]}